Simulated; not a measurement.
{"step": "Ni(cyclo[CCHCHCHCH])(CH2CHCH2)* → Ni(CH2CHCH2)* + cyclo[CCHCHCHCH]*", "face": "NiAl(100)", "method": "r²SCAN+rVV10 single points in two plane-wave PAW programs, our DFT code and VASP 6.6.1 (at 600 eV, mostly on its GW or hard potentials, with real-space projectors and from a rough start in RPBE), on a saddle and the minima on its two sides, as rev-vdW-DF2 made them from a learned potential's path. They share the slab of 84 atoms, the k-mesh and the smearing. Both values are without spin, so that they can be compared. rev-vdW-DF2 found no moment at the saddle, though r²SCAN may have a lower, magnetic state. The minima needn't be the lowest states of the reactants and products, and a star marks what is adsorbed. This tests the programs, and says nothing of the functional's own error.", "bonded": {"before": "Ni to 4 Al; C to 1 Al (×4)", "top": "Ni to 4 Al and 1 Ni; C to 1 Al (×4)", "after": "Ni to 4 Al and 1 Ni; C to 1 Al (×4)"}, "top_above_the_minimum_before_it_eV": {"our DFT code": 0.248, "VASP": 0.238, "difference": "0.010 eV, 4.1% of their mean size"}, "top_above_the_minimum_after_it_eV": {"our DFT code": 0.261, "VASP": 0.266, "difference": "0.005 eV, 1.9% of their mean size"}, "run_times": ["r²SCAN+rVV10 single point on a slab in our DFT code, with a search for lower electronic states, 3 runs (102 atoms): 205 to 272 s each on 16 vCPUs (AMD EPYC, Intel Xeon)."]}